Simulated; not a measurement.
{"formula": "Pd8Pt2Zn", "space_group": "C2/m", "property": "plasma frequency and Fermi velocity", "method": {"name": "r²SCAN", "program": "The DFT code and BoltzTraP2 26.3.1", "known_error": "In our tests on 28 metals, its plasma frequencies missed the measured ones by 13% in the median and were mostly too high, most of all in the magnets Fe and FeSn, at 1.7 and 2.6 times the measured."}, "notes": ["The sums over the Fermi surface are at 300 K, without spin–orbit coupling. The plasma frequency is Drude's, unscreened. All electrons are taken to have one mean free path λ, which isn't calculated. Correlations that make electrons heavier are left out.", "These are the figures of the magnetic order that is given, and can change much with that order."], "caution": "Some of these results are doubtful; see the notes after them.", "structure": {"cell": {"a": 14.071, "b": 3.904, "c": 6.142, "beta": 105.07}, "sites": [["Pd", "4i", 0.0896, 0, 0.4469], ["Pd", "4i", 0.1805, 0, 0.9084], ["Pd", "4i", 0.3654, 0, 0.8237], ["Pd", "4i", 0.4561, 0, 0.2693], ["Pt", "4i", 0.2751, 0, 0.3673], ["Zn", "2a", 0, 0, 0]], "relaxed_in": "r²SCAN", "starting_structure": "a guess, made by putting other elements into another crystal's structure, and relaxing or resizing it with learned potentials"}, "values": {"plasma_frequency_eV": 4.17, "rms_fermi_velocity_1e5_m_per_s": 2.77, "resistivity_times_mean_free_path_1e-16_ohm_m2": 9.84, "lowest_plasma_frequency_eV": 3.86, "highest_plasma_frequency_eV": 4.44, "resistivity_times_mean_free_path_along_best_axis_1e-16_ohm_m2": 8.6, "resistivity_times_mean_free_path_along_worst_axis_1e-16_ohm_m2": 11.2, "spin_polarisation_of_current_percent": 11}, "ground_state": {"method": "r²SCAN", "program": "dft", "energy_above_hull_meV_per_atom": 7, "magnetic_order": "ferromagnetic", "kind_of_order_is_decided_in_this_method": false}, "notes_on_the_results": {"notes": ["The plasma frequency is 4.44 eV along b, 4.19 at 2° from the normal to the ab plane and 3.86 at 2° from a, with a root mean square of 4.17.", "The resistivity times λ is 8.60 × 10⁻¹⁶ Ω m² along b, 10.1 normal to the ab plane and 11.2 along a, with a harmonic mean of 9.84.", "The mean plasma frequency is 3.12 eV for the majority spin and 2.78 eV for the minority spin, which add in squares. In these sums the two spins have 0.54 and 0.75 states per eV and atom, with root-mean-square velocities of 3.21 and 2.41 × 10⁵ m/s. With one relaxation time, the current's spin polarisation is 11%, in favour of the majority spin.", "A check of the slopes at some points suggests that the interpolation makes the plasma frequency about 5% too low.", "The remaining notes are on the crystal's structure and ground state.", "The magnetic order is undecided, since the lowest states are too close to rank with confidence. DFT often gives a metal weak moments that the real one lacks, so this one's may not be real.", "The moments vanish in a run with spin–orbit coupling, so the magnetic order that is given may exist only without it."]}, "run_times": {"this_property": ["r²SCAN single point with band energies, 70 runs (11 atoms, 600 k-points, spin-polarised): from 36 s to 75 s (both of those: bands at 433 k-points) on 16 vCPUs (AMD EPYC), summing to 56 min.", "BoltzTraP2, band interpolation and Boltzmann transport, 4 runs (11 atoms, 19 bands): from 10 s (128 irreducible k-points) to 45 s (2,740 irreducible k-points) on 4 vCPUs (AMD EPYC), summing to 79 s.", "BoltzTraP2, band interpolation and Boltzmann transport, 2 runs (11 atoms, 19 bands): 4.5 min (7,352 irreducible k-points) and 17 min (15,425 irreducible k-points) on 32 vCPUs.", "Together these used 27 vCPU-hours."]}}